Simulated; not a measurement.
{"material": "P6₃/mmc NiSb(0001) on P3₂21 CaIr₂P₂(0001)", "family": "metals on semiconductors and insulators", "design": {"substrate": "CaIr2P2", "film": "NiSb", "fit": 1}, "method": "One abrupt interface between two stoichiometric slabs in vacuum, at 0 K, with the film strained to the substrate. Indices are on the axes of each space group's standard setting. Each crystal was relaxed beforehand in r²SCAN+rVV10 in VASP. The learned potential PET-MAD ranked its faces and endings, and with D3 chose the arrangement, and but for magnetic metals and some other magnets set the film's thinning and inner displacements and each slab's far face, which DFT holds as they are. r²SCAN+rVV10 in our DFT code (PAW, 480 eV, dipole correction) relaxed up to 6 Å on each side of the interface, and the same atoms of each slab alone, for up to three pairs of endings. The values are those of the pair with the highest work of separation less the cost of its two cuts, which is the potential's less what the bare slabs gain in DFT. That pair's bare film is then compared, by its shape, with a table, made once beforehand, of the substrates that this library's calculations relaxed for the same cut of its face. Here the most like of them lies clearly above the lowest in a cell that tiles this one, of those with no more paired anions. So the film is also started from that lowest slab, strained to fit, and relaxed and run in the same way as the search's. It ends 0.81 J/m² lower, so the work of separation, the film's bare levels and the dipole are that film's. Band edges are those of the unstrained bulk crystals in HSE06, plus any spin–orbit shift, lined up by the atoms' potentials in each slab's middle, and followed to the interface along any field there. The spin–orbit shifts of CaIr₂P₂ are HSE06's own, on that build. They're how far the whole zone's edges move, against the mean potential, when the coupling is turned on.", "check_against_measurements": {"summary": "The barriers were compared with published measurements on 249 pairs, whatever face was measured and with a pair's two barriers related by its measured gap, and were 0.45 eV off for electrons and 0.53 for holes (root mean square), with the largest misses on wide gaps. Their differences between two substrates under one metal beat predicting none, though for electrons only narrowly without the gaps of over 5 eV, but those between two metals on one substrate didn't: they were 0.44 eV off against 0.38, though 70% of those measured at 0.2 eV or more had the right sign. The works were compared with those of 62 pairs, mostly from liquid drops on ceramics or glass and then raised by 28% (the median by which the solid metals' calculated surface energies exceed their liquids' measured surface tensions), and were 0.76 J/m² too high on average, most of all on nitrides, SiC and diamond, and their differences were worse than predicting none (1.04 against 0.54 J/m²). The dipole is unchecked. Where two metals' barriers were calculated to differ by 0.65 eV or more, the measured difference was typically a third of that, so a ranking of metals is the calculation's, and may not hold in real contacts. The 25 electron barriers that were calculated at 0.6 eV or less, with 1.5 eV or more for holes, were 0.5 eV too low on average. About a fifth of the library was added after this comparison: most of its magnets, ordered alloys and semimetals, every crystal of over 24 atoms, and those with Pr, Nd or a noble gas. Eleven electron barriers with those metals, seven of them Cr's, were then 0.77 eV off, or 0.43 without Cr on BN, which was 2.2 eV too low. Three more were stopped unfinished.", "properties": {"electron barrier": {"bar": "missed, with an error in a change of substrate of 0.63 eV, against a bar of 0.40 and 1.31 for predicting no change", "least_change_taken_as_resolved": "0.65 eV"}, "hole barrier": {"bar": "missed, with an error in a change of substrate of 0.80 eV, against a bar of 0.40 and 1.71 for predicting no change", "least_change_taken_as_resolved": "0.8 eV"}}, "failed": {"a barrier's change between two metals on one substrate": "an error of 0.44 eV, against a bar of 0.40 and 0.38 for predicting no change", "work of separation": "an error in a change of 1.04 J/m², against a bar of 0.45 and 0.54 for predicting no change"}}, "known_limit": "Against measurements of liquid metals on crystals with a gap, this method's works of separation did worse than predicting no change. They are those of ideal, clean faces, and can be many times the measured ones, above all on diamond, SiC and nitrides.", "warnings": ["Nothing tests how far the two crystals would react in time, or whether this interface could be grown. Other faces, endings or oxygen contents can give very different values."], "caution": "Some of these results are doubtful; see the notes after them.", "substrate": {"formula": "CaIr2P2", "space_group": "P3_221", "lattice_lengths_A": [6.59, 6.59, 7.04], "face": "(0001)", "cells_in_the_ending": 2, "outer_planes_before_relaxing": "Ir, P₂ at 0.9 Å, Ca₂Ir₂ at 1.2 Å, P₂ at 1.5 Å", "on_the_relaxed_bare_face": "each element's outermost atom lies at a depth of 0.0 Å for Ir, 0.5 Å for P and 0.8 Å for Ca", "hse06_gap_eV": 0.6, "r2scan_rvv10_gap_without_spin_orbit_coupling_eV": 0.55, "spin_orbit_coupling_included": true, "bare_ionisation_energy_eV": 4.52, "bare_electron_affinity_eV": 3.92}, "film": {"formula": "NiSb", "space_group": "P6_3/mmc", "lattice_lengths_A": [3.915, 3.915, 5.102], "face": "(0001)", "cells_in_the_ending": 1, "outer_planes_before_relaxing": "Ni, Sb at 1.3 Å, Ni at 2.6 Å", "on_the_relaxed_bare_face": "each element's outermost atom lies at a depth of 0.0 Å for Sb and 1.0 Å for Ni", "note": "The lattice lengths are the unstrained crystal's, and the bare levels the strained film's.", "bare_work_function_eV": null}, "fit": "6 cells of NiSb(0001) on 2 of CaIr₂P₂(0001), with [1-100] along [2-1-10], in 75.2 Å² and 180 atoms; the film is strained by −2.8% and −2.8% in the plane and +3.3% along its normal", "values": {"electron_barrier_eV": 0.4, "hole_barrier_eV": 0.2, "work_of_separation_J_per_m2": 2.22, "shortest_distance_across_A": 2.08, "interface_dipole_eV": null}, "standard_errors": {}, "definitions": {"electron_barrier_eV": "The substrate's conduction edge less the Fermi level.", "hole_barrier_eV": "The Fermi level less the substrate's valence edge.", "work_of_separation_J_per_m2": "The energy to part the interface into two relaxed slabs, with the film still strained.", "shortest_distance_across_A": "The shortest distance between an atom of the substrate and one of the film.", "interface_dipole_eV": "How far joining raises the film's levels against the substrate's, from where a common vacuum level puts them."}, "search": ["the learned potential PET-MAD, with D3's dispersion, relaxed 32 placings of 2 pairs of endings, and has a work of separation of 3.24 J/m² for this one, against its own bare slabs", "CaIr₂P₂(0001) is made neutral by a partly filled outer plane, and ends, before relaxing and in 2 cells of its face, in Ir, P₂ at 0.9 Å, Ca₂Ir₂ at 1.2 Å, P₂ at 1.5 Å", "NiSb ends, before relaxing and in one cell of its face, in Ni, Sb at 1.3 Å, Ni at 2.6 Å"], "other_endings": ["with NiSb ending in Sb, Ni at 1.3 Å, Sb at 2.6 Å, the search's own cells rank 1.33 J/m² behind in the same DFT, and that pair was taken no further"], "bonding": "shortest distance across 2.08 Å (Ni–P, the film's atom first); contacts within 1.17 times their covalent radii and 0.7 Å of both atoms' shortest: Ni–P 6.6 per nm² at 2.08–2.29 Å, Ni–Ir 8.0 per nm² at 2.41–2.68 Å, Sb–Ir 1.3 per nm² at 2.64 Å, Sb–Ca 2.7 per nm² at 3.59–3.65 Å", "structure": {"cell_A": [[-3.295, 5.707, 0.0], [-9.884, -5.707, 0.0], [0.0, 0.0, 53.76]], "symbols": "Ir P P Ca Ir Ca Ir P P Ir Ir P P Ca Ir Ca Ir P P Ir Ir P P Ca Ir Ca Ir P P Ir Ir P P Ca Ir Ca Ir P P Ir Ir P P Ca Ir Ca Ir P P Ir Ir P P Ca Ir Ca Ir P P Ir Ir P P Ca Ir Ca Ir P P Ir Ir P P Ca Ir Ca Ir P P Ir Ir P P Ca Ir Ca Ir P P Ir Ir P P Ca Ir Ca Ir P P Ir Ir P P Ca Ir Ca Ir P P Ir Ir P P Ca Ir Ca Ir P P Ir Sb Ni Sb Ni Sb Ni Sb Ni Sb Ni Sb Ni Sb Ni Sb Ni Sb Ni Sb Ni Sb Ni Sb Ni Sb Ni Sb Ni Sb Ni Sb Ni Sb Ni Sb Ni Sb Ni Sb Ni Sb Ni Sb Ni Sb Ni Sb Ni Sb Ni Sb Ni Sb Ni Sb Ni Sb Ni Sb Ni", "substrate_atoms": 120, "positions_from_the_learned_potential_A": [[-11.1, -2.97, 6.8], [-1.88, 0.64, 7.12], [-8.31, 1.04, 7.13], [-4.44, 3.36, 7.53], [-6.18, 0.77, 7.62], [-8.02, -2.19, 7.54], [-9.51, -4.88, 7.62], [-5.22, -1.33, 7.65], [-11.65, -1.13, 7.76], [-3.43, -0.13, 8.6], [-9.87, 0.21, 8.58], [-5.03, 1.24, 9.53], [-8.36, -4.42, 9.54], [-1.34, 2.25, 9.8], [-12.7, -0.79, 9.86], [-7.81, 2.36, 9.82], [-6.11, -0.82, 9.85], [-1.86, -0.68, 10.11], [-8.45, -0.6, 10.09], [-4.87, 2.91, 11.0], [-8.22, -2.73, 10.99], [-2.93, 3.77, 11.87], [-6.23, -1.94, 11.87], [-3.98, 0.0, 12.18], [-0.9, 0.0, 12.18], [-10.57, 0.0, 12.18], [-7.49, 0.0, 12.18], [-6.23, 1.94, 12.48], [-9.52, -3.77, 12.48], [-11.48, -2.94, 13.35], [-8.19, 2.76, 13.35], [-1.86, 0.66, 14.22], [-8.45, 0.66, 14.22], [-4.6, 3.45, 14.52], [-6.14, 0.78, 14.52], [-7.89, -2.26, 14.52], [-9.44, -4.93, 14.52], [-5.09, -1.28, 14.82], [-11.68, -1.28, 14.82], [-3.4, -0.0, 15.7], [-9.99, 0.0, 15.7], [-5.09, 1.28, 16.57], [-8.39, -4.43, 16.57], [-11.19, -3.45, 16.87], [-12.73, -0.78, 16.87], [-7.89, 2.26, 16.87], [-6.14, -0.78, 16.87], [-1.86, -0.66, 17.17], [-8.45, -0.66, 17.17], [-4.89, 2.94, 18.04], [-8.19, -2.76, 18.04], [-2.93, 3.77, 18.91], [-6.23, -1.94, 18.91], [-3.98, 0.0, 19.22], [-0.9, 0.0, 19.22], [-10.57, 0.0, 19.22], [-7.49, 0.0, 19.22], [-6.23, 1.94, 19.52], [-9.52, -3.77, 19.52], [-11.48, -2.94, 20.39], [-8.19, 2.76, 20.39], [-1.86, 0.66, 21.26], [-8.45, 0.66, 21.26], [-4.6, 3.45, 21.56], [-6.14, 0.78, 21.56], [-7.89, -2.26, 21.56], [-9.44, -4.93, 21.56], [-5.09, -1.28, 21.86], [-11.68, -1.28, 21.86], [-3.4, -0.0, 22.74], [-9.99, 0.0, 22.74], [-5.09, 1.28, 23.61], [-8.39, -4.43, 23.61], [-11.19, -3.45, 23.91], [-12.73, -0.78, 23.91], [-7.89, 2.26, 23.91], [-6.14, -0.78, 23.91], [-1.86, -0.66, 24.21], [-8.45, -0.66, 24.21], [-4.89, 2.94, 25.08], [-8.19, -2.76, 25.08], [-2.93, 3.77, 25.96], [-6.23, -1.94, 25.96], [-3.98, 0.0, 26.26], [-0.9, 0.0, 26.26], [-10.57, 0.0, 26.26], [-7.49, 0.0, 26.26], [-6.23, 1.94, 26.56], [-9.52, -3.77, 26.56], [-11.48, -2.94, 27.43], [-8.19, 2.76, 27.43], [-1.86, 0.66, 28.3], [-8.45, 0.66, 28.3], [-4.6, 3.45, 28.6], [-6.14, 0.78, 28.6], [-7.89, -2.26, 28.6], [-9.44, -4.93, 28.6], [-5.12, -1.3, 28.86], [-11.69, -1.28, 28.92], [-3.42, -0.06, 29.75], [-10.03, 0.07, 29.79], [-5.05, 1.27, 30.7], [-8.51, -4.41, 30.76], [-1.5, 2.15, 30.99], [-2.88, 4.87, 30.93], [-7.86, 2.21, 30.91], [-6.11, -0.79, 30.86], [-1.92, -0.85, 31.2], [-8.48, -0.79, 31.17], [-4.85, 2.85, 32.27], [-8.59, -2.8, 32.34], [-2.89, 3.93, 33.09], [-6.42, -2.05, 32.75], [-4.11, -0.38, 33.44], [-1.1, -0.09, 33.18], [-10.55, 0.0, 33.29], [-7.54, -0.06, 33.14], [-6.44, 1.89, 33.63], [-10.09, -3.8, 33.77], [-8.61, 2.29, 34.02], [-2.66, 2.24, 46.96], [-11.44, -1.57, 45.65], [-10.34, -3.47, 44.42], [-11.44, -1.57, 43.05], [-2.66, 2.24, 41.77], [-11.44, -1.57, 40.45], [-10.34, -3.46, 39.15], [-11.45, -1.57, 37.81], [-2.69, 2.31, 36.51], [-2.37, 2.14, 34.01], [-5.95, 0.34, 46.96], [-4.85, 2.24, 45.65], [-3.75, 0.34, 44.42], [-4.85, 2.24, 43.05], [-5.95, 0.33, 41.77], [-4.85, 2.24, 40.45], [-3.77, 0.34, 39.13], [-4.87, 2.26, 37.8], [-5.89, 0.31, 36.46], [-4.86, 2.21, 35.06], [-5.95, 4.14, 46.96], [-1.56, 0.34, 45.65], [-3.75, 4.14, 44.42], [-1.56, 0.33, 43.05], [-5.95, 4.14, 41.77], [-1.56, 0.33, 40.45], [-3.76, 4.13, 39.14], [-1.55, 0.34, 37.92], [-5.98, 4.11, 36.47], [-1.62, 0.34, 35.49], [-9.25, -1.57, 46.96], [-8.15, 0.34, 45.65], [-7.05, -1.57, 44.42], [-8.15, 0.33, 43.05], [-9.25, -1.57, 41.77], [-8.15, 0.33, 40.45], [-7.04, -1.58, 39.15], [-8.11, 0.33, 37.93], [-9.29, -1.61, 36.51], [-8.21, 0.28, 35.49], [-9.25, 2.24, 46.96], [-4.85, -1.57, 45.65], [-7.05, 2.24, 44.42], [-4.85, -1.57, 43.05], [-9.25, 2.24, 41.77], [-4.85, -1.57, 40.45], [-7.04, 2.25, 39.16], [-4.83, -1.57, 37.83], [-5.99, -3.44, 36.56], [-6.79, -1.57, 35.02], [-12.54, 0.34, 46.96], [-8.15, -3.47, 45.65], [-10.34, 0.34, 44.42], [-8.15, -3.47, 43.05], [-12.54, 0.33, 41.77], [-8.15, -3.47, 40.45], [-10.36, 0.33, 39.14], [-8.18, -3.48, 37.82], [-12.52, 0.29, 36.49], [-8.37, -3.51, 35.06]], "relaxed_positions_A": [[-11.1, -2.97, 6.8], [-1.88, 0.64, 7.12], [-8.31, 1.04, 7.13], [-4.44, 3.36, 7.53], [-6.18, 0.77, 7.62], [-8.02, -2.19, 7.54], [-9.51, -4.88, 7.62], [-5.22, -1.33, 7.65], [-11.65, -1.13, 7.76], [-3.43, -0.13, 8.6], [-9.87, 0.21, 8.58], [-5.03, 1.24, 9.53], [-8.36, -4.42, 9.54], [-1.34, 2.25, 9.8], [-12.7, -0.79, 9.86], [-7.81, 2.36, 9.82], [-6.11, -0.82, 9.85], [-1.86, -0.68, 10.11], [-8.45, -0.6, 10.09], [-4.87, 2.91, 11.0], [-8.22, -2.73, 10.99], [-2.93, 3.77, 11.87], [-6.23, -1.94, 11.87], [-3.98, 0.0, 12.18], [-0.9, 0.0, 12.18], [-10.57, 0.0, 12.18], [-7.49, 0.0, 12.18], [-6.23, 1.94, 12.48], [-9.52, -3.77, 12.48], [-11.48, -2.94, 13.35], [-8.19, 2.76, 13.35], [-1.86, 0.66, 14.22], [-8.45, 0.66, 14.22], [-4.6, 3.45, 14.52], [-6.14, 0.78, 14.52], [-7.89, -2.26, 14.52], [-9.44, -4.93, 14.52], [-5.09, -1.28, 14.82], [-11.68, -1.28, 14.82], [-3.4, 0.0, 15.7], [-9.99, 0.0, 15.7], [-5.09, 1.28, 16.57], [-8.39, -4.43, 16.57], [-11.19, -3.45, 16.87], [-12.73, -0.78, 16.87], [-7.89, 2.26, 16.87], [-6.14, -0.78, 16.87], [-1.86, -0.66, 17.17], [-8.45, -0.66, 17.17], [-4.89, 2.94, 18.04], [-8.19, -2.76, 18.04], [-2.93, 3.77, 18.91], [-6.23, -1.94, 18.91], [-3.98, 0.0, 19.22], [-0.9, 0.0, 19.22], [-10.57, 0.0, 19.22], [-7.49, 0.0, 19.22], [-6.23, 1.94, 19.52], [-9.52, -3.77, 19.52], [-11.48, -2.94, 20.39], [-8.19, 2.76, 20.39], [-1.86, 0.66, 21.26], [-8.45, 0.66, 21.26], [-4.6, 3.45, 21.56], [-6.14, 0.78, 21.56], [-7.89, -2.26, 21.56], [-9.44, -4.93, 21.56], [-5.09, -1.28, 21.86], [-11.68, -1.28, 21.86], [-3.4, 0.0, 22.74], [-9.99, 0.0, 22.74], [-5.09, 1.28, 23.61], [-8.39, -4.43, 23.61], [-11.19, -3.45, 23.91], [-12.73, -0.78, 23.91], [-7.89, 2.26, 23.91], [-6.14, -0.78, 23.91], [-1.86, -0.66, 24.21], [-8.45, -0.66, 24.21], [-4.89, 2.94, 25.08], [-8.19, -2.76, 25.08], [-2.93, 3.77, 25.96], [-6.23, -1.94, 25.96], [-3.98, 0.0, 26.26], [-0.9, 0.0, 26.26], [-10.57, 0.0, 26.26], [-7.49, 0.0, 26.26], [-6.23, 1.94, 26.56], [-9.52, -3.77, 26.56], [-11.48, -2.94, 27.43], [-8.19, 2.76, 27.43], [-1.86, 0.66, 28.3], [-8.45, 0.66, 28.3], [-4.6, 3.45, 28.6], [-6.14, 0.78, 28.6], [-7.89, -2.26, 28.6], [-9.44, -4.93, 28.6], [-5.09, -1.29, 28.88], [-11.69, -1.29, 28.9], [-3.41, -0.03, 29.77], [-10.03, 0.02, 29.76], [-5.08, 1.25, 30.71], [-8.44, -4.45, 30.72], [-1.4, 2.2, 30.97], [-2.86, 4.87, 30.92], [-7.89, 2.23, 30.93], [-6.17, -0.81, 30.88], [-1.89, -0.76, 31.25], [-8.5, -0.71, 31.22], [-4.93, 2.9, 32.25], [-8.4, -2.77, 32.23], [-2.95, 3.86, 33.04], [-6.32, -1.93, 32.85], [-3.99, -0.27, 33.45], [-0.95, 0.03, 33.19], [-10.56, -0.08, 33.36], [-7.52, 0.01, 33.16], [-6.42, 1.96, 33.68], [-9.88, -3.7, 33.73], [-8.6, 2.32, 34.07], [-2.66, 2.26, 47.06], [-11.44, -1.54, 45.74], [-10.35, -3.45, 44.51], [-11.44, -1.54, 43.15], [-2.66, 2.26, 41.87], [-11.45, -1.54, 40.55], [-10.34, -3.45, 39.25], [-11.45, -1.57, 37.92], [-2.65, 2.31, 36.56], [-2.12, 2.27, 34.09], [-5.95, 0.36, 47.06], [-4.85, 2.26, 45.74], [-3.76, 0.36, 44.51], [-4.85, 2.26, 43.15], [-5.95, 0.36, 41.87], [-4.86, 2.26, 40.55], [-3.76, 0.37, 39.21], [-4.87, 2.29, 37.88], [-5.86, 0.33, 36.52], [-4.81, 2.26, 35.11], [-5.95, 4.16, 47.06], [-1.56, 0.36, 45.74], [-3.76, 4.16, 44.51], [-1.56, 0.36, 43.15], [-5.95, 4.16, 41.87], [-1.56, 0.36, 40.55], [-3.77, 4.16, 39.22], [-1.55, 0.37, 37.97], [-5.98, 4.14, 36.53], [-1.57, 0.34, 35.5], [-9.25, -1.54, 47.06], [-8.15, 0.36, 45.74], [-7.05, -1.54, 44.51], [-8.15, 0.36, 43.15], [-9.25, -1.54, 41.87], [-8.15, 0.36, 40.55], [-7.06, -1.55, 39.22], [-8.12, 0.37, 37.98], [-9.27, -1.59, 36.57], [-8.18, 0.32, 35.55], [-9.25, 2.26, 47.06], [-4.85, -1.54, 45.74], [-7.05, 2.26, 44.51], [-4.85, -1.54, 43.15], [-9.25, 2.26, 41.87], [-4.86, -1.54, 40.55], [-7.03, 2.27, 39.24], [-4.83, -1.55, 37.94], [-5.98, -3.4, 36.62], [-6.75, -1.51, 35.06], [-12.54, 0.36, 47.06], [-8.15, -3.44, 45.74], [-10.35, 0.36, 44.51], [-8.15, -3.45, 43.15], [-12.54, 0.36, 41.87], [-8.15, -3.45, 40.55], [-10.36, 0.35, 39.22], [-8.19, -3.47, 37.91], [-12.51, 0.29, 36.54], [-8.25, -3.48, 35.18]], "largest_force_eV_per_A": 0.036}, "notes_on_the_results": {"warnings": ["Alone, the slab of CaIr₂P₂ has states deep in its gap, as a face that isn't fully reconstructed does. Its bare levels, the dipole and the work may therefore be far from a real surface's, and so may the line-up where the crystals hardly bond.", "The joined cell has rearranged, moving an atom of Ni in NiSb by 2.3 Å, and another search could end elsewhere.", "Alone, the slab of NiSb has rearranged, moving an atom of Ni by 2.8 Å. Its bare levels are that slab's, and the work is measured against it.", "The joined cell is the search's own, and wasn't started again from the lower bare film, so it may not be the lowest. A lower one would have a higher work, and could have another line-up and dipole.", "The comparison with measurements had each search's own bare slabs and joined cell, so it doesn't test a work that is found this way.", "The comparison with measurements had no search of the whole zone, and took every spin–orbit shift from r²SCAN, so it doesn't test how the edges of CaIr₂P₂ are found here."], "why_null": "Values of bare_work_function_eV and interface_dipole_eV that aren't known to be sound are left out."}, "run_times": ["structure search with the learned potential PET-MAD and D3 (180 atoms): 305 s on 16 vCPUs (Intel Xeon).", "r²SCAN+rVV10 potentials and edges of a bulk crystal in our DFT code (15 atoms): 7 s on 16 vCPUs (AMD EPYC).", "HSE06 band edges of a bulk crystal in our DFT code (15 atoms): 17 s on 60 vCPUs (AMD EPYC).", "r²SCAN+rVV10 relaxation of a slab in our DFT code, 5 runs (60 to 180 atoms): 72 to 1,519 s each on 16 vCPUs (AMD EPYC, Intel Xeon).", "r²SCAN+rVV10 single point of a slab in our DFT code, 3 runs (120 to 180 atoms): 156 to 376 s each on 60 vCPUs (AMD EPYC, Intel Xeon).", "r²SCAN+rVV10 single point of a slab in our DFT code, 2 runs (60 atoms): 63 to 82 s each on 16 vCPUs (Intel Xeon).", "r²SCAN+rVV10 relaxation of the film that starts from the table's slab in our DFT code (60 atoms): 359 s on 16 vCPUs (Intel Xeon).", "r²SCAN+rVV10 single point of the film that starts from the table's slab in our DFT code (60 atoms): 279 s on 16 vCPUs (Intel Xeon).", "HSE06 band edges of CaIr₂P₂, at listed points and over the zone, in our DFT code (15 atoms): 28 s on 16 vCPUs (AMD EPYC).", "HSE06 band edges of CaIr₂P₂ over the zone, without and with spin–orbit coupling, each started from r²SCAN, in our DFT code (15 atoms): 440 s on 16 vCPUs (Intel Xeon)."]}